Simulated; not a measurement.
{"material": "amorphous La₅₅Si₃₆Ti₉ oxide", "family": "silicate, aluminate and oxynitride glasses", "design": {"Al": 0, "Mg": 0, "Sr": 0, "La": 55, "Y": 0, "Sc": 0, "Ta": 0, "Ti": 9, "nitrogen": 0}, "nominal_atomic_percent": {"La": 20.18, "Si": 13.21, "Ti": 3.3, "O": 63.3}, "method": "One small cell of this glass, which a learned potential quenched from the melt. r²SCAN in the DFT code relaxed the atoms without spin, in a cell whose volume the potential had set, and HSE06 was run on the result. A gap lies between a cell's highest filled and lowest empty levels at Γ, so tail and defect states count. The formation energy is from the elements' crystals and O₂ and N₂ molecules, with no correction. The quench is many orders of magnitude faster than any real melt's, and the glass has no hydrogen or pores, so a deposited film may be denser or lighter. This composition may crystallise or unmix when it is really melted.", "check_against_measurements": "None of these values has been checked against measurements.", "atoms_in_the_cell": {"La": 16, "O": 50, "Si": 10, "Ti": 3}, "shows_crystalline_order": false, "formation_energy_ev_per_atom": -3.477, "r2scan_gap_ev": 3.728, "hse06_gap_ev": 5.056, "relaxation": {"converged": true, "steps": 10, "energy_change_ev": -0.14, "largest_force_left_ev_per_angstrom": 0.026}, "structure_from_the_learned_potential": {"cubic_cell_side_angstrom": 10.52, "positions_angstrom": {"La": [[8.377, 1.269, 1.017], [5.516, 9.671, 9.943], [2.336, 9.633, 2.089], [9.564, 8.537, 9.2], [2.132, 3.263, 6.249], [2.973, 6.78, 7.877], [4.403, 10.325, 5.966], [0.354, 5.964, 3.333], [9.089, 4.914, 9.935], [4.853, 2.253, 2.782], [4.748, 6.453, 1.421], [1.85, 2.827, 0.338], [5.066, 3.599, 9.328], [0.463, 9.758, 5.687], [7.472, 6.699, 5.09], [8.787, 3.026, 5.227]], "O": [[6.881, 7.922, 2.146], [0.052, 2.295, 6.755], [2.712, 2.311, 8.628], [4.864, 7.284, 9.339], [0.854, 0.372, 3.7], [7.79, 3.694, 0.915], [5.953, 4.75, 2.536], [4.415, 7.444, 3.593], [10.421, 2.021, 1.877], [8.63, 8.697, 6.171], [8.997, 6.909, 0.687], [4.302, 4.459, 7.107], [9.777, 5.761, 5.573], [2.261, 0.33, 10.45], [9.282, 7.719, 3.221], [4.484, 8.86, 1.337], [4.223, 10.394, 3.538], [8.719, 0.6, 5.248], [2.426, 5.864, 4.694], [6.268, 1.439, 9.48], [0.472, 10.517, 8.282], [1.228, 7.251, 9.696], [9.344, 6.344, 8.109], [0.728, 7.687, 6.933], [5.762, 2.311, 7.23], [4.224, 3.032, 0.754], [7.231, 8.152, 9.225], [0.582, 3.129, 4.207], [6.692, 5.443, 9.34], [2.27, 6.988, 1.629], [6.758, 0.068, 6.956], [2.357, 0.629, 6.481], [8.546, 4.888, 3.334], [1.802, 8.287, 4.007], [8.416, 0.415, 8.857], [3.023, 5.349, 10.175], [4.396, 2.77, 5.095], [6.562, 9.41, 4.656], [8.186, 2.523, 7.655], [8.91, 9.435, 1.045], [6.276, 6.917, 7.046], [2.411, 2.041, 2.56], [3.858, 9.93, 8.321], [1.158, 5.154, 7.411], [6.66, 4.298, 5.615], [7.367, 2.551, 3.142], [6.297, 0.223, 1.823], [3.502, 8.086, 5.966], [0.681, 5.057, 0.825], [10.135, 2.617, 9.707]], "Si": [[5.347, 3.556, 6.188], [7.72, 9.95, 5.717], [6.338, 6.896, 8.651], [10.511, 6.223, 6.969], [7.073, 1.362, 8.033], [1.752, 6.2, 0.292], [8.524, 8.014, 1.795], [0.889, 1.904, 3.162], [7.431, 4.065, 2.476], [3.07, 7.36, 4.548]], "Ti": [[5.648, 9.375, 2.813], [9.848, 1.596, 8.263], [2.362, 0.488, 8.561]]}}, "structure_relaxed_by_dft": {"cubic_cell_side_angstrom": 10.52, "positions_angstrom": {"La": [[8.442, 1.287, 0.999], [5.557, 9.706, 9.955], [2.285, 9.586, 2.055], [9.556, 8.554, 9.1], [2.126, 3.203, 6.241], [2.982, 6.719, 7.811], [4.402, 10.375, 5.986], [0.364, 5.982, 3.336], [9.089, 4.936, 9.967], [4.856, 2.231, 2.776], [4.769, 6.492, 1.412], [1.85, 2.819, 0.343], [5.083, 3.572, 9.376], [0.462, 9.762, 5.654], [7.435, 6.698, 5.162], [8.77, 3.033, 5.222]], "O": [[6.913, 7.949, 2.115], [0.052, 2.295, 6.743], [2.646, 2.289, 8.615], [4.829, 7.33, 9.358], [0.943, 0.453, 3.71], [7.812, 3.678, 0.92], [5.887, 4.653, 2.436], [4.429, 7.478, 3.592], [10.47, 2.034, 1.879], [8.599, 8.698, 6.25], [9.007, 6.942, 0.631], [4.259, 4.427, 7.12], [9.74, 5.747, 5.563], [2.144, 0.316, 10.449], [9.35, 7.763, 3.161], [4.478, 8.904, 1.337], [4.214, 10.402, 3.528], [8.733, 0.574, 5.246], [2.454, 5.893, 4.705], [6.356, 1.457, 9.519], [0.459, 10.491, 8.243], [1.291, 7.167, 9.645], [9.324, 6.319, 8.088], [0.71, 7.661, 6.902], [5.765, 2.34, 7.315], [4.225, 2.716, 0.678], [7.212, 8.176, 9.188], [0.526, 3.187, 4.218], [6.656, 5.484, 9.43], [2.267, 6.995, 1.61], [6.747, 0.098, 6.959], [2.34, 0.62, 6.48], [8.463, 4.94, 3.32], [1.803, 8.297, 4.003], [8.434, 0.4, 8.809], [3.081, 5.271, 10.27], [4.418, 2.67, 5.158], [6.577, 9.41, 4.669], [8.212, 2.508, 7.618], [8.936, 9.463, 1.017], [6.207, 6.853, 7.083], [2.43, 2.277, 2.634], [3.895, 10.029, 8.353], [1.143, 5.127, 7.372], [6.62, 4.283, 5.621], [7.382, 2.549, 3.152], [6.318, 0.223, 1.85], [3.506, 8.107, 5.969], [0.69, 5.055, 0.831], [10.121, 2.589, 9.718]], "Si": [[5.327, 3.53, 6.225], [7.714, 9.952, 5.743], [6.299, 6.906, 8.69], [10.493, 6.198, 6.954], [7.107, 1.369, 8.045], [1.787, 6.159, 0.286], [8.549, 8.036, 1.76], [0.921, 1.987, 3.181], [7.407, 4.054, 2.467], [3.087, 7.384, 4.548]], "Ti": [[5.636, 9.4, 2.818], [9.868, 1.588, 8.252], [2.342, 0.485, 8.581]]}}, "run_times": ["a learned potential's quench at 7 K/ps in LAMMPS, 4 melts to a run, 4 runs (398 to 403 atoms): 4,242 to 4,432 s each on 4 vCPUs (AMD EPYC).", "a learned potential's quench of 6 small cells in LAMMPS (79 atoms): 275 s on 4 vCPUs (AMD EPYC).", "r²SCAN relaxation, 6 runs (79 to 82 atoms): 50 to 158 s each on 16 vCPUs (AMD EPYC, Intel Xeon).", "r²SCAN single point, 6 runs (79 to 82 atoms): 7 to 11 s each on 16 vCPUs (AMD EPYC, Intel Xeon).", "HSE06 single point, 6 runs (79 to 82 atoms): 23 to 36 s each on 16 vCPUs (AMD EPYC)."]}